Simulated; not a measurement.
{"reaction": "CH3CH2SH + Si(O)(OSiH3)2 → Si(OH)(OSiH3)2(SCH2CH3)", "site": "Si(O)(OSiH3)2 stands for a silanone, which is an Si=O. The surface is silica.", "what": "Addition across Si=O. It breaks H–S, and makes H–O and Si–S.", "about": "In area-selective deposition, unwanted growth often starts at a few sites or flaws of the surface that should stay bare. This is one first reaction at such a site, of a precursor, a fragment of one, an inhibitor, a co-reactant or a by-product. The second reactant is a small molecule that stands for one site of a surface, and its other groups only cap the bonds that would go on into the solid. It's free in the gas, so it lacks the solid's stiffness, crowding and neighbouring sites, and a cap that bends round and binds can set a value or a trend. Each molecule is taken as a monomer, though some dimerise, as many of Al's do. The entropies and rates are those of two free molecules, so they don't give a chance of sticking to a surface. The reaction was listed by rule, so the same pair may react faster in another way, and its molecules may never have been made. A complex may be held by a cap, and needn't be the lowest. Formulas show which atoms were joined at the start, and no multiple bonds.", "method": {"program": "PySCF 2.15.1, in Gaussian basis sets with density fitting. Elements beyond Kr have scalar-relativistic core potentials, and lighter ones no relativity.", "search": "The learned potential OrbMol-v2 searched each molecule's shapes, conformers and spins. It sought the path from random guesses with the bonds half made, and by drawing the free molecules together, and followed each saddle down on both sides. Isomers of one complex are taken to interconvert freely.", "structures": "The lowest few forms of each molecule and the lowest path's saddles were relaxed in ωB97X-D3(BJ), in def2-TZVP with def2-SVP on C and H. So were that path's intermediates, and the reactants' complex and the deepest one where the potential binds them by over 34 kJ/mol, in one whole spin. That functional also gave the harmonic vibrations (by finite differences), the dipoles, the Mayer bond orders and the Hirshfeld charges, whose free atoms are spherical, spin-restricted Hartree–Fock ones.", "energies": "Single points on those structures in def2-TZVPD, with no counterpoise correction. ωB97M-V is the main method, and each molecule has the spin that is lowest in it. Open shells are unrestricted, and so is a singlet saddle, pair's complex or molecule with a partly filled d shell, where ωB97X-D3(BJ) finds that lower. Those states were tested for stability only in that functional, from which the others start. The d⁰ molecules of Cr, Ru and Os were tested too, unless a doubt says otherwise, but are taken as open shells only where all four functionals prefer that by 8 kJ/mol or more, since exact exchange favours it. Other singlet molecules are restricted and untested. r²SCAN has no exact exchange, and usually puts barriers too low. Spin–orbit coupling is left out, but for the levels of free O, OH and halogen atoms, which are from separate first-order PBE0 runs in our DFT code.", "CCSD(T)": "On restricted Hartree–Fock orbitals with a frozen core, in def2-TZVPP, plus MP2's change on going to def2-QZVPP. It isn't extrapolated to a complete basis. Transition metals' outer s and p shells, and the d shells of Ga to Br and In to I, are correlated in these valence bases with no counterpoise correction, which overbinds their saddles and complexes (by up to 26 kJ/mol, or 39%, in a few tests in MP2).", "thermal_terms": "Ideal gases at 1 bar, of rigid rotors with unscaled harmonic vibrations, each in one conformer. The entropy of modes under about 100 cm⁻¹ is damped by Grimme's formula. All the methods share these terms.", "rates": "Transition-state theory from the free reactants over each saddle, with Eckart's tunnelling. That is in series with their meeting, as hard spheres 5 Å across, and with the products' parting, by detailed balance with such a meeting (or for a single product, with its falling apart at kT/h). They're forward rates, in the limit of high pressure, with any complex in a steady state. An error of 10 kJ/mol changes one eightfold at 300 °C. The shared entropies' error can be tenfold too, and isn't in the spread."}, "known_errors": ["Against measurements on small molecules, ωB97M-V missed three of our five marks. Its reaction enthalpies are off by 7 kJ/mol on average (8%) in 27 cases with no transition metal, which passed, and by 20 (24%) in 14 with one, which missed. Its 16 rates of abstraction are off threefold on average, which passed. Its 12 other rates are off twentyfold, and their changes between like cases by 106%, which missed. The worst are its only two of transition metals: Ti(NMe2)4 with NH3 is ten million times too slow, for no known reason, and Fe(CO)4 with H2, which changes spin, 20,000 times too fast. Its 20 activation energies are off by 7 kJ/mol (42%), which missed. In that order CCSD(T), which lacks that Ti case, is off by 6%, 16%, elevenfold, eightfold and 21%. Four more cases have no calculated rate. Nearly all the rates are of silanes and germanes, and none is of Mo, W, Ru, Rh or Ir, nor of an exchange between centres, a silylation, an addition to an oxo or a transfer of O.", "In 47 random cases with a rate, most of them small, a separate search from other random starts gave one over ten times higher in 1 (2%), by 300,000 times, and over ten times lower in 2.", "DFT refines only the potential's lowest saddle for a stage, unless that fails. ", "No site's model was checked against a measurement on a surface. So a small difference between two sites may be chance."], "molecules": {"CH3CH2SH": {"spin": "singlet", "reacting_bonds": ["H–S 1.34 Å, order 0.97"], "dipole_D": 1.69, "symmetry_number": 1}, "Si(O)(OSiH3)2": {"spin": "singlet", "dipole_D": 2.97, "symmetry_number": 2}, "Si(OH)(OSiH3)2(SCH2CH3)": {"spin": "singlet", "reacting_bonds": ["H–O 0.96 Å, order 0.92", "Si–S 2.11 Å, order 1.17"], "charges_e": ["Si +0.50"], "dipole_D": 1.58, "symmetry_number": 1}}, "the_parted_bond_in_the_product": "H–S 3.15 Å, order 0.00", "reaction_enthalpy_at_298_K_kJ_mol": {"ωB97M-V": -245.2, "PW6B95-D3(BJ)": -244.8, "PBE0-D3(BJ)": -255.0, "r²SCAN-D4": -244.8, "CCSD(T)": -243.4, "range": "11.6 kJ/mol, 5% of their mean size", "signs": "agree"}, "of_which_zero_point_kJ_mol": 12.2, "reaction_entropy_at_298_K_J_mol_K": -182.2, "ωB97M-V_reaction_free_energy_at_1_bar_kJ_mol": {"100 °C": -176.6, "200 °C": -157.8, "300 °C": -139.1, "400 °C": -120.5}, "paths": [{"whole_spin": "singlet", "tries": 88, "path": "The lowest found. A lower one may exist.", "stages": [{"no_barrier": "On the potential the free reactants can fall together into the product with no barrier. ωB97X-D3(BJ) single points at 20 places on that approach, from +5 to -268 kJ/mol over those molecules in their lowest spins, show none over 4 kJ/mol, though one between two of them wouldn't show, and that functional and basis tend to bind more than ωB97M-V does."}], "lowest_complexes_found": [{"what": "the reactants' complex", "enthalpy_over_the_free_reactants_at_298_K_kJ_mol": {"ωB97M-V": -83.9, "PW6B95-D3(BJ)": -86.5, "PBE0-D3(BJ)": -94.1, "r²SCAN-D4": -91.9, "range": "10.2 kJ/mol, 11% of their mean size", "signs": "agree"}, "entropy_at_298_K_J_mol_K": -180.1, "parting": ["H–S 1.34 Å, order 0.94"], "forming": ["H–O 3.30 Å, order 0.00", "Si–S 2.35 Å, order 0.59"], "charge_on_the_first_reactants_atoms_e": 0.4}]}], "rates": {"no_saddle": "The methods enter only by the reaction's free energy, so their agreement says nothing of the rate's error.", "°C": [100, 200, 300, 400], "log10_rate_constant_cm3_per_molecule_and_s": {"hard spheres": [-9.5, -9.4, -9.4, -9.3]}, "ωB97M-V_log10_chance_per_collision": [0.0, 0.0, 0.0, 0.0], "ωB97M-V_limited_at_300_°C_by": "the reactants' meeting, so this is only a ceiling, and the need to line up can make the real rate far lower"}, "run_times": ["search over shapes, conformers and spins, with the learned potential OrbMol-v2, 3 runs (9 to 21 atoms): 21 to 126 s each on 4 vCPUs (AMD EPYC).", "ωB97X-D3(BJ) relaxations and vibrations, and single points in four functionals, in PySCF (9 atoms): 141 s on 4 vCPUs (AMD EPYC).", "ωB97X-D3(BJ) relaxations and vibrations, and single points in four functionals, in PySCF (12 atoms): 532 s on 8 vCPUs (AMD EPYC).", "ωB97X-D3(BJ) relaxations and vibrations, and single points in four functionals, in PySCF (21 atoms): 1,266 s on 16 vCPUs (AMD EPYC).", "search for a reaction's path, with the learned potential OrbMol-v2 (21 atoms): 405 s on 16 vCPUs (AMD EPYC).", "ωB97X-D3(BJ) single points along a path, in PySCF (21 atoms): 345 s on 16 vCPUs (AMD EPYC).", "ωB97X-D3(BJ) relaxation of a complex, its vibrations, and single points in four functionals, in PySCF (21 atoms): 1,604 s on 16 vCPUs (Intel Xeon).", "CCSD(T) in a triple-zeta basis, and MP2 in that and a quadruple-zeta one, in PySCF (9 atoms): 85 s on 4 vCPUs (AMD EPYC).", "CCSD(T) in a triple-zeta basis, and MP2 in that and a quadruple-zeta one, in PySCF (12 atoms): 956 s on 16 vCPUs (AMD EPYC).", "CCSD(T) in a triple-zeta basis, and MP2 in that and a quadruple-zeta one, in PySCF (21 atoms): 6,094 s on 32 vCPUs (AMD EPYC)."]}